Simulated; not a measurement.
{"series": "Thermal ALD from NiCl2 and AlI3 and then H2", "what_changes": "the film or its face", "about": "These values are gathered from the members' own records, and the series may have further members that aren't given here. A pair of members is compared in the methods that have both. The methods disagree on it if two put it in opposite orders, each by more than any stated margin, and it's otherwise too close to tell if one is within that margin. Signs are counted likewise. A percentage is null where the mean size is within the margin. Agreement between methods doesn't show that they're right.", "quantities": [{"quantity": "the lowest temperature at which the film grows, limited or not, in K", "methods_and_checks": ["Our own mean-field simulations of thermal ALD on one face of the film, every 25 °C from 50 to 650 °C, with rate constants from plane-wave DFT: rev-vdW-DF2's structures and vibrations, and each functional's single points. Doses are 10 Pa of the precursor for 2 s and 100 Pa of each co-reactant for 10 s. optB88-vdW is close kin to rev-vdW-DF2, and RPBE has no dispersion, which can give a molecule a false barrier to landing. The model has only the film's own surface and buries free carbon only where a quantity says so, so it can miss the decomposition that ends a real window. It assumes that by-products never return, so that an uphill cycle can run, that a dose of Si or B limits itself, and that just one layer of a compound film can react in a cycle, and mixes freely. It also assumes that H and a co-reactant's own species don't crowd the precursor's, though in DFT's layers they do. Many windows rest on that, so a note gives rev-vdW-DF2's value with shared crowding where it differs. Each cycle has its own list of steps, whose choice can change a carbon-bearing precursor's growth hundreds of times, and decide whether there is any. A full layer can jam, since a step's products need their whole size in it, which can give a false lack of growth. Growth can be very sensitive to those sizes: making one residue 7% smaller cut one cycle's a hundredfold, and giving fragments that differ only in H their own sizes, in place of one, moved some onsets by over 200 K, in several functionals alike. Growth counts as the film's where it's near its composition, the precursor doesn't go on depositing with its residues, and no one foreign solid stays favoured, with over one atom a nm² of its foreign elements on the face, through all the doses (in unlimited growth, the precursor's) of the last cycle, or of most of the last ones where they swing. One usually is after some dose, so a real film may be impure. Growth doesn't count as self-limited where a longer dose of the precursor, or of a co-reactant with Al or Zn, was found to raise the deposit steeply, to several layers. All four functionals put every checked deposition from a halide, a carbonyl or RuO4 too far uphill, by about half of its enthalpy's mean size, so a lack of growth, or etching, may be false even where they agree. This model missed our pass mark against published processes (70% of each outcome right, and temperatures within 50 K, better than guessing their median and 75% in order). So did an earlier version, whose cases guided its changes. It ran at its own doses, on flat faces, and is fitted to no case, but wasn't built blind to any. Growth counted, self-limited or not, at any temperature that the paper tried, unless one foreign solid stayed favoured. The figures are rev-vdW-DF2's. Its new cases are too few for a pass. Of 6 processes that grew the metal, it grew it in 3, but all of those are just old cases with one more dose. In 6 that grew an oxide or a nitride, it grew no metal, but nothing else either. For 7 precursors, its temperatures of decomposition were a mean 219 K from the published ones (42% of the absolute temperature; +162 K with its sign), or 120 K (23%; +40 K) if their carbon can become graphite, against 85 K for guessing their median. Many of the published ones are only upper bounds, and one is disputed. On the old cases, which are no test of the changes, it grew the metal in 19 of the 24 that did (RPBE in 4, and rev-vdW-DF2 in 2 if every adsorbate crowds every other), and wrongly in 3 of the 11 that didn't. It was off by 78 K (16%; +58 K) in 18 lowest reported temperatures of growth, against 47 K for guessing, and by 267 K (50%; +255 K) in 8 of decomposition, or 126 K (24%; +37 K) with graphite, against 86 K. Temperatures outside 50 to 650 °C count as those ends, and without graphite 9 of the 15 precursors didn't decompose below 650 °C. Most of the processes that grew the metal burn the ligands of Ru, Rh or Ir, and none confirms the model's growth from a chloride, or of a silicide or an aluminide. The model also missed our pass mark on published processes for Co, Cu, Ni, Pt, W and four nitrides, with no silicide or aluminide among them. They were listed beforehand, but the model was then changed after runs on closely related cycles, and a few weren't calculated. In rev-vdW-DF2 it grew the metal in 13 of 15 that did (7 if every adsorbate crowds every other, and 4 in RPBE), though two of those were only a Cu precursor's own decomposition. The count stayed at 13 until more of nitrogen's steps were added, which made it 14, but that came after these results had been seen, so the gain is no test. It grew the metal in just 2 of 12 more that had been set aside as poorer tests. It grew a conducting nitride in 2 of 10 that did, and only from 450 °C. Of 28 that gave an oxide, another nitride or nothing, it wrongly grew the conductor in 11 (4 with that crowding), and nothing in 14. With O₂ or O₃ as the only co-reactant, all 12 processes of Co, Cu, Ni and W really gave oxides, but it gave the metal in 7. It was off by a mean 122 K (23% of the absolute temperature; +89 K with its sign) in 11 lowest reported temperatures of growth, most of all on the nitrides, against 79 K for guessing their median. In 11 temperatures of decomposition, many only bounds and none on Cu or Ni, it was off by 264 K (51%; +264 K), or 135 K (26%; +84 K) with graphite, against 66 K. Those figures count as 650 °C the 2 that didn't grow below that, and the 7 that didn't decompose (1 with graphite)."], "members": [{"member": "NiAl(100)", "note": "None up to 923 K in optB88-vdW. For this halide the functionals may err downhill. rev-vdW-DF2's enthalpy of NiCl2(g) → Ni(s) + Cl2(g) at 25 °C is 0.29 eV, 63% under CCSD(T)'s 0.78 (which uses the metal's measured sublimation), and optB88-vdW's is near it. So their growth, above all by the precursor alone, may be false or begin too cold. Any metal from the precursor by itself grows at this compound face's rates, though it would soon cover the face, so such growth may be false. In rev-vdW-DF2 NiCl2's dose is over 10,000 times its vapour pressure at 50 to 275 °C, so it would probably just condense there. The model doesn't let it, so any growth there may be false.", "rev-vdW-DF2": 823.0, "r²SCAN+rVV10": 848.0, "RPBE": 798.0}, {"member": "NiAl(110)", "note": "None up to 923 K in optB88-vdW. For this halide the functionals may err downhill. rev-vdW-DF2's enthalpy of NiCl2(g) → Ni(s) + Cl2(g) at 25 °C is 0.29 eV, 63% under CCSD(T)'s 0.78 (which uses the metal's measured sublimation), and optB88-vdW's is near it. So their growth, above all by the precursor alone, may be false or begin too cold. Any metal from the precursor by itself grows at this compound face's rates, though it would soon cover the face, so such growth may be false. In rev-vdW-DF2 NiCl2's dose is over 10,000 times its vapour pressure at 50 to 275 °C, so it would probably just condense there. The model doesn't let it, so any growth there may be false. In rev-vdW-DF2 at 400 °C more of the metal goes into Ni5Al3 than into NiAl. It counts as the film because the whole deposit is within 9 at.% of its composition. In rev-vdW-DF2 at 325 to 400 °C a dose converts or removes nearly all of the main solid in the one layer within reach, so with a deeper reach it might go on.", "rev-vdW-DF2": 673.0, "r²SCAN+rVV10": 748.0, "RPBE": 698.0}, {"member": "Ni₂Al₃(10-11)", "note": "None up to 923 K in rev-vdW-DF2, r²SCAN+rVV10, optB88-vdW and RPBE. For this halide the functionals may err downhill. rev-vdW-DF2's enthalpy of NiCl2(g) → Ni(s) + Cl2(g) at 25 °C is 0.29 eV, 63% under CCSD(T)'s 0.78 (which uses the metal's measured sublimation), and optB88-vdW's is near it. So their growth, above all by the precursor alone, may be false or begin too cold. Any metal from the precursor by itself grows at this compound face's rates, though it would soon cover the face, so such growth may be false. In rev-vdW-DF2 NiCl2's dose is over 10,000 times its vapour pressure at 50 to 275 °C, so it would probably just condense there. The model doesn't let it, so any growth there may be false."}], "agreement": {"all methods but RPBE": {"on_each_member's_sign": {"agree": 2, "disagree": 0}, "on_each_pair's_order": {"agree": 1, "disagree": 0}}, "all methods": {"on_each_member's_sign": {"agree": 2, "disagree": 0}, "on_each_pair's_order": {"agree": 1, "disagree": 0}}, "r²SCAN+rVV10 against rev-vdW-DF2": {"on_each_member's_sign": {"agree": 2, "disagree": 0}, "on_each_pair's_order": {"agree": 1, "disagree": 0}, "mean_difference": 50.0, "mean_absolute_difference_as_percent_of_the_mean_size": 6.7, "mean_absolute_difference_in_changes_between_members_as_percent_of_their_mean_size": 33.3}, "RPBE against rev-vdW-DF2": {"on_each_member's_sign": {"agree": 2, "disagree": 0}, "on_each_pair's_order": {"agree": 1, "disagree": 0}, "mean_difference": 0.0, "mean_absolute_difference_as_percent_of_the_mean_size": 3.3, "mean_absolute_difference_in_changes_between_members_as_percent_of_their_mean_size": 33.3}}}, {"quantity": "the lowest temperature at which the precursor by itself goes on depositing its metal, or a carbide, nitride, oxide or phosphide of it, in K", "methods_and_checks": ["Our own mean-field simulations of thermal ALD on one face of the film, every 25 °C from 50 to 650 °C, with rate constants from plane-wave DFT: rev-vdW-DF2's structures and vibrations, and each functional's single points. Doses are 10 Pa of the precursor for 2 s and 100 Pa of each co-reactant for 10 s. optB88-vdW is close kin to rev-vdW-DF2, and RPBE has no dispersion, which can give a molecule a false barrier to landing. The model has only the film's own surface and buries free carbon only where a quantity says so, so it can miss the decomposition that ends a real window. It assumes that by-products never return, so that an uphill cycle can run, that a dose of Si or B limits itself, and that just one layer of a compound film can react in a cycle, and mixes freely. It also assumes that H and a co-reactant's own species don't crowd the precursor's, though in DFT's layers they do. Many windows rest on that, so a note gives rev-vdW-DF2's value with shared crowding where it differs. Each cycle has its own list of steps, whose choice can change a carbon-bearing precursor's growth hundreds of times, and decide whether there is any. A full layer can jam, since a step's products need their whole size in it, which can give a false lack of growth. Growth can be very sensitive to those sizes: making one residue 7% smaller cut one cycle's a hundredfold, and giving fragments that differ only in H their own sizes, in place of one, moved some onsets by over 200 K, in several functionals alike. Growth counts as the film's where it's near its composition, the precursor doesn't go on depositing with its residues, and no one foreign solid stays favoured, with over one atom a nm² of its foreign elements on the face, through all the doses (in unlimited growth, the precursor's) of the last cycle, or of most of the last ones where they swing. One usually is after some dose, so a real film may be impure. Growth doesn't count as self-limited where a longer dose of the precursor, or of a co-reactant with Al or Zn, was found to raise the deposit steeply, to several layers. All four functionals put every checked deposition from a halide, a carbonyl or RuO4 too far uphill, by about half of its enthalpy's mean size, so a lack of growth, or etching, may be false even where they agree. This model missed our pass mark against published processes (70% of each outcome right, and temperatures within 50 K, better than guessing their median and 75% in order). So did an earlier version, whose cases guided its changes. It ran at its own doses, on flat faces, and is fitted to no case, but wasn't built blind to any. Growth counted, self-limited or not, at any temperature that the paper tried, unless one foreign solid stayed favoured. The figures are rev-vdW-DF2's. Its new cases are too few for a pass. Of 6 processes that grew the metal, it grew it in 3, but all of those are just old cases with one more dose. In 6 that grew an oxide or a nitride, it grew no metal, but nothing else either. For 7 precursors, its temperatures of decomposition were a mean 219 K from the published ones (42% of the absolute temperature; +162 K with its sign), or 120 K (23%; +40 K) if their carbon can become graphite, against 85 K for guessing their median. Many of the published ones are only upper bounds, and one is disputed. On the old cases, which are no test of the changes, it grew the metal in 19 of the 24 that did (RPBE in 4, and rev-vdW-DF2 in 2 if every adsorbate crowds every other), and wrongly in 3 of the 11 that didn't. It was off by 78 K (16%; +58 K) in 18 lowest reported temperatures of growth, against 47 K for guessing, and by 267 K (50%; +255 K) in 8 of decomposition, or 126 K (24%; +37 K) with graphite, against 86 K. Temperatures outside 50 to 650 °C count as those ends, and without graphite 9 of the 15 precursors didn't decompose below 650 °C. Most of the processes that grew the metal burn the ligands of Ru, Rh or Ir, and none confirms the model's growth from a chloride, or of a silicide or an aluminide. The model also missed our pass mark on published processes for Co, Cu, Ni, Pt, W and four nitrides, with no silicide or aluminide among them. They were listed beforehand, but the model was then changed after runs on closely related cycles, and a few weren't calculated. In rev-vdW-DF2 it grew the metal in 13 of 15 that did (7 if every adsorbate crowds every other, and 4 in RPBE), though two of those were only a Cu precursor's own decomposition. The count stayed at 13 until more of nitrogen's steps were added, which made it 14, but that came after these results had been seen, so the gain is no test. It grew the metal in just 2 of 12 more that had been set aside as poorer tests. It grew a conducting nitride in 2 of 10 that did, and only from 450 °C. Of 28 that gave an oxide, another nitride or nothing, it wrongly grew the conductor in 11 (4 with that crowding), and nothing in 14. With O₂ or O₃ as the only co-reactant, all 12 processes of Co, Cu, Ni and W really gave oxides, but it gave the metal in 7. It was off by a mean 122 K (23% of the absolute temperature; +89 K with its sign) in 11 lowest reported temperatures of growth, most of all on the nitrides, against 79 K for guessing their median. In 11 temperatures of decomposition, many only bounds and none on Cu or Ni, it was off by 264 K (51%; +264 K), or 135 K (26%; +84 K) with graphite, against 66 K. Those figures count as 650 °C the 2 that didn't grow below that, and the 7 that didn't decompose (1 with graphite)."], "members": [{"member": "NiAl(100)", "note": "For this halide the functionals may err downhill. rev-vdW-DF2's enthalpy of NiCl2(g) → Ni(s) + Cl2(g) at 25 °C is 0.29 eV, 63% under CCSD(T)'s 0.78 (which uses the metal's measured sublimation), and optB88-vdW's is near it. So their growth, above all by the precursor alone, may be false or begin too cold. Any metal from the precursor by itself grows at this compound face's rates, though it would soon cover the face, so such growth may be false. In rev-vdW-DF2 NiCl2's dose is over 10,000 times its vapour pressure at 50 to 275 °C, so it would probably just condense there. The model doesn't let it, so any growth there may be false.", "rev-vdW-DF2": 523.0, "r²SCAN+rVV10": 923.0, "optB88-vdW": 573.0, "RPBE": 898.0}, {"member": "NiAl(110)", "note": "For this halide the functionals may err downhill. rev-vdW-DF2's enthalpy of NiCl2(g) → Ni(s) + Cl2(g) at 25 °C is 0.29 eV, 63% under CCSD(T)'s 0.78 (which uses the metal's measured sublimation), and optB88-vdW's is near it. So their growth, above all by the precursor alone, may be false or begin too cold. Any metal from the precursor by itself grows at this compound face's rates, though it would soon cover the face, so such growth may be false. In rev-vdW-DF2 NiCl2's dose is over 10,000 times its vapour pressure at 50 to 275 °C, so it would probably just condense there. The model doesn't let it, so any growth there may be false.", "rev-vdW-DF2": 623.0, "r²SCAN+rVV10": 923.0, "optB88-vdW": 648.0, "RPBE": 923.0}, {"member": "Ni₂Al₃(10-11)", "note": "For this halide the functionals may err downhill. rev-vdW-DF2's enthalpy of NiCl2(g) → Ni(s) + Cl2(g) at 25 °C is 0.29 eV, 63% under CCSD(T)'s 0.78 (which uses the metal's measured sublimation), and optB88-vdW's is near it. So their growth, above all by the precursor alone, may be false or begin too cold. Any metal from the precursor by itself grows at this compound face's rates, though it would soon cover the face, so such growth may be false. In rev-vdW-DF2 NiCl2's dose is over 10,000 times its vapour pressure at 50 to 275 °C, so it would probably just condense there. The model doesn't let it, so any growth there may be false.", "rev-vdW-DF2": 473.0, "r²SCAN+rVV10": 923.0, "optB88-vdW": 573.0, "RPBE": 898.0}], "agreement": {"all methods but RPBE": {"on_each_member's_sign": {"agree": 3, "disagree": 0}, "on_each_pair's_order": {"agree": 0, "disagree": 0, "too_close_to_tell": 3}}, "all methods": {"on_each_member's_sign": {"agree": 3, "disagree": 0}, "on_each_pair's_order": {"agree": 0, "disagree": 0, "too_close_to_tell": 3}}, "r²SCAN+rVV10 against rev-vdW-DF2": {"on_each_member's_sign": {"agree": 3, "disagree": 0}, "on_each_pair's_order": {"agree": 0, "disagree": 0, "too_close_to_tell": 3}, "mean_difference": 383.0, "mean_absolute_difference_as_percent_of_the_mean_size": 71.0, "mean_absolute_difference_in_changes_between_members_as_percent_of_their_mean_size": 100.0}, "optB88-vdW against rev-vdW-DF2": {"on_each_member's_sign": {"agree": 3, "disagree": 0}, "on_each_pair's_order": {"agree": 2, "disagree": 0, "too_close_to_tell": 1}, "mean_difference": 58.3, "mean_absolute_difference_as_percent_of_the_mean_size": 10.8, "mean_absolute_difference_in_changes_between_members_as_percent_of_their_mean_size": 50.0}, "RPBE against rev-vdW-DF2": {"on_each_member's_sign": {"agree": 3, "disagree": 0}, "on_each_pair's_order": {"agree": 0, "disagree": 0, "too_close_to_tell": 3}, "mean_difference": 367.0, "mean_absolute_difference_as_percent_of_the_mean_size": 67.9, "mean_absolute_difference_in_changes_between_members_as_percent_of_their_mean_size": 83.3}}}, {"quantity": "the width of the film's window of self-limited growth up to 400 °C, in K (25 for each temperature in it)", "methods_and_checks": ["Our own mean-field simulations of thermal ALD on one face of the film, every 25 °C from 50 to 650 °C, with rate constants from plane-wave DFT: rev-vdW-DF2's structures and vibrations, and each functional's single points. Doses are 10 Pa of the precursor for 2 s and 100 Pa of each co-reactant for 10 s. optB88-vdW is close kin to rev-vdW-DF2, and RPBE has no dispersion, which can give a molecule a false barrier to landing. The model has only the film's own surface and buries free carbon only where a quantity says so, so it can miss the decomposition that ends a real window. It assumes that by-products never return, so that an uphill cycle can run, that a dose of Si or B limits itself, and that just one layer of a compound film can react in a cycle, and mixes freely. It also assumes that H and a co-reactant's own species don't crowd the precursor's, though in DFT's layers they do. Many windows rest on that, so a note gives rev-vdW-DF2's value with shared crowding where it differs. Each cycle has its own list of steps, whose choice can change a carbon-bearing precursor's growth hundreds of times, and decide whether there is any. A full layer can jam, since a step's products need their whole size in it, which can give a false lack of growth. Growth can be very sensitive to those sizes: making one residue 7% smaller cut one cycle's a hundredfold, and giving fragments that differ only in H their own sizes, in place of one, moved some onsets by over 200 K, in several functionals alike. Growth counts as the film's where it's near its composition, the precursor doesn't go on depositing with its residues, and no one foreign solid stays favoured, with over one atom a nm² of its foreign elements on the face, through all the doses (in unlimited growth, the precursor's) of the last cycle, or of most of the last ones where they swing. One usually is after some dose, so a real film may be impure. Growth doesn't count as self-limited where a longer dose of the precursor, or of a co-reactant with Al or Zn, was found to raise the deposit steeply, to several layers. All four functionals put every checked deposition from a halide, a carbonyl or RuO4 too far uphill, by about half of its enthalpy's mean size, so a lack of growth, or etching, may be false even where they agree. This model missed our pass mark against published processes (70% of each outcome right, and temperatures within 50 K, better than guessing their median and 75% in order). So did an earlier version, whose cases guided its changes. It ran at its own doses, on flat faces, and is fitted to no case, but wasn't built blind to any. Growth counted, self-limited or not, at any temperature that the paper tried, unless one foreign solid stayed favoured. The figures are rev-vdW-DF2's. Its new cases are too few for a pass. Of 6 processes that grew the metal, it grew it in 3, but all of those are just old cases with one more dose. In 6 that grew an oxide or a nitride, it grew no metal, but nothing else either. For 7 precursors, its temperatures of decomposition were a mean 219 K from the published ones (42% of the absolute temperature; +162 K with its sign), or 120 K (23%; +40 K) if their carbon can become graphite, against 85 K for guessing their median. Many of the published ones are only upper bounds, and one is disputed. On the old cases, which are no test of the changes, it grew the metal in 19 of the 24 that did (RPBE in 4, and rev-vdW-DF2 in 2 if every adsorbate crowds every other), and wrongly in 3 of the 11 that didn't. It was off by 78 K (16%; +58 K) in 18 lowest reported temperatures of growth, against 47 K for guessing, and by 267 K (50%; +255 K) in 8 of decomposition, or 126 K (24%; +37 K) with graphite, against 86 K. Temperatures outside 50 to 650 °C count as those ends, and without graphite 9 of the 15 precursors didn't decompose below 650 °C. Most of the processes that grew the metal burn the ligands of Ru, Rh or Ir, and none confirms the model's growth from a chloride, or of a silicide or an aluminide. The model also missed our pass mark on published processes for Co, Cu, Ni, Pt, W and four nitrides, with no silicide or aluminide among them. They were listed beforehand, but the model was then changed after runs on closely related cycles, and a few weren't calculated. In rev-vdW-DF2 it grew the metal in 13 of 15 that did (7 if every adsorbate crowds every other, and 4 in RPBE), though two of those were only a Cu precursor's own decomposition. The count stayed at 13 until more of nitrogen's steps were added, which made it 14, but that came after these results had been seen, so the gain is no test. It grew the metal in just 2 of 12 more that had been set aside as poorer tests. It grew a conducting nitride in 2 of 10 that did, and only from 450 °C. Of 28 that gave an oxide, another nitride or nothing, it wrongly grew the conductor in 11 (4 with that crowding), and nothing in 14. With O₂ or O₃ as the only co-reactant, all 12 processes of Co, Cu, Ni and W really gave oxides, but it gave the metal in 7. It was off by a mean 122 K (23% of the absolute temperature; +89 K with its sign) in 11 lowest reported temperatures of growth, most of all on the nitrides, against 79 K for guessing their median. In 11 temperatures of decomposition, many only bounds and none on Cu or Ni, it was off by 264 K (51%; +264 K), or 135 K (26%; +84 K) with graphite, against 66 K. Those figures count as 650 °C the 2 that didn't grow below that, and the 7 that didn't decompose (1 with graphite)."], "members": [{"member": "NiAl(100)", "note": "For this halide the functionals may err downhill. rev-vdW-DF2's enthalpy of NiCl2(g) → Ni(s) + Cl2(g) at 25 °C is 0.29 eV, 63% under CCSD(T)'s 0.78 (which uses the metal's measured sublimation), and optB88-vdW's is near it. So their growth, above all by the precursor alone, may be false or begin too cold. Any metal from the precursor by itself grows at this compound face's rates, though it would soon cover the face, so such growth may be false. In rev-vdW-DF2 NiCl2's dose is over 10,000 times its vapour pressure at 50 to 275 °C, so it would probably just condense there. The model doesn't let it, so any growth there may be false.", "rev-vdW-DF2": 0.0, "r²SCAN+rVV10": 0.0, "optB88-vdW": 0.0, "RPBE": 0.0}, {"member": "NiAl(110)", "note": "For this halide the functionals may err downhill. rev-vdW-DF2's enthalpy of NiCl2(g) → Ni(s) + Cl2(g) at 25 °C is 0.29 eV, 63% under CCSD(T)'s 0.78 (which uses the metal's measured sublimation), and optB88-vdW's is near it. So their growth, above all by the precursor alone, may be false or begin too cold. Any metal from the precursor by itself grows at this compound face's rates, though it would soon cover the face, so such growth may be false. In rev-vdW-DF2 NiCl2's dose is over 10,000 times its vapour pressure at 50 to 275 °C, so it would probably just condense there. The model doesn't let it, so any growth there may be false. In rev-vdW-DF2 at 400 °C more of the metal goes into Ni5Al3 than into NiAl. It counts as the film because the whole deposit is within 9 at.% of its composition. In rev-vdW-DF2 at 325 to 400 °C a dose converts or removes nearly all of the main solid in the one layer within reach, so with a deeper reach it might go on.", "r²SCAN+rVV10": 0.0, "optB88-vdW": 0.0, "RPBE": 0.0}, {"member": "Ni₂Al₃(10-11)", "note": "For this halide the functionals may err downhill. rev-vdW-DF2's enthalpy of NiCl2(g) → Ni(s) + Cl2(g) at 25 °C is 0.29 eV, 63% under CCSD(T)'s 0.78 (which uses the metal's measured sublimation), and optB88-vdW's is near it. So their growth, above all by the precursor alone, may be false or begin too cold. Any metal from the precursor by itself grows at this compound face's rates, though it would soon cover the face, so such growth may be false. In rev-vdW-DF2 NiCl2's dose is over 10,000 times its vapour pressure at 50 to 275 °C, so it would probably just condense there. The model doesn't let it, so any growth there may be false.", "rev-vdW-DF2": 0.0, "r²SCAN+rVV10": 0.0, "optB88-vdW": 0.0, "RPBE": 0.0}]}]}